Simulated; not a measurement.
{"formula": "Ca3AgGe3", "space_group": "C2/m", "property": "plasma frequency and Fermi velocity", "method": {"name": "r²SCAN", "program": "The DFT code and BoltzTraP2 26.3.1", "known_error": "In our tests on 28 metals, its plasma frequencies missed the measured ones by 13% in the median and were mostly too high, most of all in the magnets Fe and FeSn, at 1.7 and 2.6 times the measured."}, "notes": ["BoltzTraP2 interpolated the bands from 507 irreducible k-points. The sums over the Fermi surface are at 300 K, without spin–orbit coupling. The plasma frequency is Drude's, unscreened. All electrons are taken to have one mean free path λ, which isn't calculated. Correlations that make electrons heavier are left out."], "values": {"plasma_frequency_eV": 2.55, "rms_fermi_velocity_1e5_m_per_s": 5.24, "resistivity_times_mean_free_path_1e-16_ohm_m2": 41.5, "lowest_plasma_frequency_eV": 1.11, "highest_plasma_frequency_eV": 3.51, "resistivity_times_mean_free_path_along_best_axis_1e-16_ohm_m2": 23.8, "resistivity_times_mean_free_path_along_worst_axis_1e-16_ohm_m2": 208}, "structure": {"cell": {"a": 10.783, "b": 4.509, "c": 14.385, "beta": 110.41}, "sites": [["Ca", "4i", 0.0421, 0, 0.3822], ["Ca", "4i", 0.1005, 0, 0.9223], ["Ca", "4i", 0.2418, 0, 0.2259], ["Ag", "4i", 0.2504, 0, 0.6074], ["Ge", "4i", 0.3787, 0, 0.4553], ["Ge", "4i", 0.3931, 0, 0.9252], ["Ge", "4i", 0.4669, 0, 0.7732]], "relaxed_in": "r²SCAN", "starting_structure": "a guess, made by putting other elements into a known structure and scaling its cell"}, "ground_state": {"method": "r²SCAN", "program": "dft", "energy_above_hull_meV_per_atom": 0, "magnetic_order": "none"}, "notes_on_the_results": {"notes": ["The plasma frequency is 3.51 eV along b, 2.45 at 2° from a and 1.11 at 2° from the normal to the ab plane, with a root mean square of 2.55. On their own k-mesh, these sums have 0.21 states per eV and atom at the Fermi level.", "The resistivity times λ is 23.8 × 10⁻¹⁶ Ω m² along b, 39.4 at 2° from a and 208 at 2° from the normal to the ab plane, with a harmonic mean of 41.5."]}, "run_times": {"this_property": ["r²SCAN single point with band energies, 5 runs (14 atoms, 144 k-points): from 27 s (bands at 69 k-points) to 1.8 min (bands at 507 k-points) on 16 vCPUs (Intel Xeon), summing to 4.6 min.", "BoltzTraP2, band interpolation and Boltzmann transport, 3 runs (14 atoms): from 2 s (5 bands, 69 irreducible k-points) to 3 s (5 bands, 507 irreducible k-points) on 4 vCPUs (AMD EPYC), summing to 7 s.", "Together these used 74 vCPU-minutes."]}}